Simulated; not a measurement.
{"material": "I4/m Nb₅Te₄(110) on P6₃mc AlN(11-20)", "family": "metals on semiconductors and insulators", "design": {"substrate": "AlN", "film": "Nb5Te4", "fit": 1}, "method": "One abrupt interface between two stoichiometric slabs in vacuum, at 0 K, with the film strained to the substrate. Indices are on the axes of each space group's standard setting. Each crystal was relaxed beforehand in r²SCAN+rVV10 in VASP. The learned potential PET-MAD ranked its faces and endings, and with D3 chose the arrangement, and but for magnetic metals and some other magnets set the film's thinning and inner displacements and each slab's far face, which DFT holds as they are. r²SCAN+rVV10 in our DFT code (PAW, 480 eV, dipole correction) relaxed up to 6 Å on each side of the interface, and the same atoms of each slab alone, for up to three pairs of endings. The values are those of the pair with the highest work of separation less the cost of its two cuts, which is the potential's less what the bare slabs gain in DFT. Band edges are those of the unstrained bulk crystals in HSE06, plus any spin–orbit shift from r²SCAN in VASP, lined up by the atoms' potentials in each slab's middle, and followed to the interface along any field there.", "check_against_measurements": {"summary": "The barriers were compared with published measurements on 249 pairs, whatever face was measured and with a pair's two barriers related by its measured gap, and were 0.45 eV off for electrons and 0.53 for holes (root mean square), with the largest misses on wide gaps. Their differences between two substrates under one metal beat predicting none, though for electrons only narrowly without the gaps of over 5 eV, but those between two metals on one substrate didn't: they were 0.44 eV off against 0.38, though 70% of those measured at 0.2 eV or more had the right sign. The works were compared with those of 62 pairs, mostly from liquid drops on ceramics or glass and then raised by 28% (the median by which the solid metals' calculated surface energies exceed their liquids' measured surface tensions), and were 0.76 J/m² too high on average, most of all on nitrides, SiC and diamond, and their differences were worse than predicting none (1.04 against 0.54 J/m²). The dipole is unchecked. Where two metals' barriers were calculated to differ by 0.65 eV or more, the measured difference was typically a third of that, so a ranking of metals is the calculation's, and may not hold in real contacts. The 25 electron barriers that were calculated at 0.6 eV or less, with 1.5 eV or more for holes, were 0.5 eV too low on average. About a fifth of the library was added after this comparison: most of its magnets, ordered alloys and semimetals, every crystal of over 24 atoms, and those with Pr, Nd or a noble gas. Eleven electron barriers with those metals, seven of them Cr's, were then 0.77 eV off, or 0.43 without Cr on BN, which was 2.2 eV too low. Three more were stopped unfinished.", "properties": {"electron barrier": {"bar": "missed, with an error in a change of substrate of 0.63 eV, against a bar of 0.40 and 1.31 for predicting no change", "least_change_taken_as_resolved": "0.65 eV"}, "hole barrier": {"bar": "missed, with an error in a change of substrate of 0.80 eV, against a bar of 0.40 and 1.71 for predicting no change", "least_change_taken_as_resolved": "0.8 eV"}}, "failed": {"a barrier's change between two metals on one substrate": "an error of 0.44 eV, against a bar of 0.40 and 0.38 for predicting no change", "work of separation": "an error in a change of 1.04 J/m², against a bar of 0.45 and 0.54 for predicting no change"}}, "known_limit": "Against measurements of liquid metals on crystals with a gap, this method's works of separation did worse than predicting no change. They are those of ideal, clean faces, and can be many times the measured ones, above all on diamond, SiC and nitrides.", "warnings": ["Nothing tests how far the two crystals would react in time, or whether this interface could be grown. Other faces, endings or oxygen contents can give very different values."], "substrate": {"formula": "AlN", "space_group": "P6_3mc", "lattice_lengths_A": [3.102, 3.102, 4.972], "face": "(11-20)", "cells_in_the_ending": 1, "outer_planes_before_relaxing": "Al₂N₂, Al₂N₂ at 1.6 Å", "on_the_relaxed_bare_face": "each element's outermost atom lies at a depth of 0.0 Å for N and 0.2 Å for Al", "hse06_gap_eV": 5.64, "r2scan_rvv10_gap_without_spin_orbit_coupling_eV": 4.88, "spin_orbit_coupling_included": false, "bare_ionisation_energy_eV": 6.85, "bare_electron_affinity_eV": 1.2}, "film": {"formula": "Nb5Te4", "space_group": "I4/m", "lattice_lengths_A": [10.336, 10.336, 3.685], "face": "(110)", "cells_in_the_ending": 1, "outer_planes_before_relaxing": "NbTe, Te at 0.9 Å, Nb at 2.0 Å, Nb at 2.5 Å", "on_the_relaxed_bare_face": "each element's outermost atom lies at a depth of 0.0 Å for Te and 0.9 Å for Nb", "note": "The lattice lengths are the unstrained crystal's, and the bare levels the strained film's.", "bare_work_function_eV": 4.22}, "fit": "3 cells of Nb₅Te₄(110) on 3 of AlN(11-20), with [1-1-1] along [1-101], in 80.1 Å² and 198 atoms; the film is strained by +2.3% and −3.0% in the plane and +0.5% along its normal", "values": {"electron_barrier_eV": 2.72, "hole_barrier_eV": 2.92, "work_of_separation_J_per_m2": 0.85, "shortest_distance_across_A": 2.37, "interface_dipole_eV": 0.3}, "standard_errors": {}, "definitions": {"electron_barrier_eV": "The substrate's conduction edge less the Fermi level.", "hole_barrier_eV": "The Fermi level less the substrate's valence edge.", "work_of_separation_J_per_m2": "The energy to part the interface into two relaxed slabs, with the film still strained.", "shortest_distance_across_A": "The shortest distance between an atom of the substrate and one of the film.", "interface_dipole_eV": "How far joining raises the film's levels against the substrate's, from where a common vacuum level puts them."}, "search": ["the learned potential PET-MAD, with D3's dispersion, relaxed 32 placings, and has a work of separation of 1.08 J/m² for this one", "AlN ends, before relaxing and in one cell of its face, in Al₂N₂, Al₂N₂ at 1.6 Å", "Nb₅Te₄ ends, before relaxing and in one cell of its face, in NbTe, Te at 0.9 Å, Nb at 2.0 Å, Nb at 2.5 Å"], "other_endings": [], "bonding": "shortest distance across 2.37 Å (Nb–N, the film's atom first); contacts within 1.17 times their covalent radii and 0.7 Å of both atoms' shortest: Nb–N 3.7 per nm² at 2.37–2.67 Å, Te–Al 3.7 per nm² at 2.66–2.88 Å, Nb–Al 3.7 per nm² at 2.82–2.92 Å", "structure": {"cell_A": [[4.972, 5.372, 0.0], [-9.944, 5.372, 0.0], [0.0, 0.0, 44.8]], "symbols": "Al Al N N Al Al N N Al Al N N Al Al N N Al Al N N Al Al N N Al Al N N Al Al N N Al Al N N Al Al N N Al Al N N Al Al N N Al Al N N Al Al N N Al Al N N Al Al N N Al Al N N Al Al N N Al Al N N Al Al N N Al Al N N Al Al N N Al Al N N Al Al N N Al Al N N Al Al N N Al Al N N Al Al N N Al Al N N Al Al N N Al Al N N Al Al N N Al Al N N Al Al N N Al Al N N Al Al N N Te Nb Te Nb Nb Nb Te Nb Te Te Nb Te Nb Nb Nb Te Nb Te Te Nb Te Nb Nb Nb Te Nb Te Te Nb Te Nb Nb Nb Te Nb Te Te Nb Te Nb Nb Nb Te Nb Te Te Nb Te Nb Nb Nb Te Nb Te", "substrate_atoms": 144, "positions_from_the_learned_potential_A": [[-0.1, 6.11, 6.84], [-7.56, 4.64, 6.83], [-1.86, 6.27, 6.66], [-4.35, 9.85, 6.67], [-4.97, 3.57, 8.15], [-2.48, 7.18, 8.15], [-1.89, 8.95, 8.18], [-4.38, 7.16, 8.18], [-0.01, 6.26, 9.76], [-7.47, 4.48, 9.76], [-1.91, 6.28, 9.74], [-4.39, 9.84, 9.74], [-4.98, 3.58, 11.29], [-2.49, 7.17, 11.29], [-1.9, 8.95, 11.29], [-4.39, 7.16, 11.29], [-0.01, 6.27, 12.84], [-7.47, 4.48, 12.84], [-1.91, 6.27, 12.84], [-4.39, 9.85, 12.84], [-4.98, 3.58, 14.39], [-2.49, 7.16, 14.39], [-1.91, 8.95, 14.39], [-4.39, 7.16, 14.39], [-0.01, 6.27, 15.94], [-7.47, 4.48, 15.94], [-1.91, 6.27, 15.94], [-4.39, 9.85, 15.94], [-4.98, 3.58, 17.49], [-2.49, 7.16, 17.49], [-1.91, 8.95, 17.49], [-4.39, 7.16, 17.49], [-0.0, 6.27, 19.04], [-7.47, 4.48, 19.04], [-1.9, 6.27, 19.03], [-4.39, 9.85, 19.04], [-4.99, 3.58, 20.6], [-2.49, 7.16, 20.54], [-1.91, 8.96, 20.62], [-4.38, 7.15, 20.6], [0.0, 6.23, 22.18], [-7.48, 4.51, 22.17], [-1.87, 6.21, 22.08], [-4.38, 9.88, 22.1], [-5.1, 3.47, 23.63], [-2.51, 7.23, 23.41], [-1.96, 8.94, 23.72], [-4.29, 7.28, 23.6], [-5.07, 6.11, 6.84], [2.38, 4.64, 6.83], [-6.84, 6.27, 6.66], [0.62, 4.48, 6.67], [-4.97, 8.94, 8.15], [-7.46, 7.18, 8.15], [3.08, 3.58, 8.18], [0.59, 1.79, 8.18], [-4.98, 6.26, 9.76], [2.48, 4.48, 9.76], [-6.88, 6.28, 9.74], [0.58, 4.47, 9.74], [-4.98, 8.95, 11.29], [-7.47, 7.17, 11.29], [3.07, 3.58, 11.29], [0.58, 1.79, 11.29], [-4.98, 6.27, 12.84], [2.48, 4.48, 12.84], [-6.88, 6.27, 12.84], [0.58, 4.48, 12.84], [-4.98, 8.95, 14.39], [-7.47, 7.16, 14.39], [3.07, 3.58, 14.39], [0.58, 1.79, 14.39], [-4.98, 6.27, 15.94], [2.48, 4.48, 15.94], [-6.88, 6.27, 15.94], [0.58, 4.48, 15.94], [-4.98, 8.95, 17.49], [-7.47, 7.16, 17.49], [3.07, 3.58, 17.49], [0.58, 1.79, 17.49], [-4.98, 6.26, 19.04], [2.48, 4.47, 19.04], [-6.88, 6.27, 19.05], [0.59, 4.49, 19.04], [-4.98, 8.94, 20.57], [-7.47, 7.17, 20.58], [3.06, 3.58, 20.61], [0.57, 1.79, 20.57], [-4.96, 6.28, 22.18], [2.47, 4.5, 22.15], [-6.84, 6.28, 22.17], [0.59, 4.47, 22.13], [-4.99, 8.96, 23.56], [-7.51, 7.31, 23.55], [3.12, 3.68, 23.7], [0.66, 1.78, 23.58], [-0.1, 0.73, 6.84], [-2.59, 4.64, 6.83], [3.11, 6.27, 6.66], [-4.35, 4.48, 6.67], [0.0, 3.57, 8.15], [-2.48, 1.8, 8.15], [-1.89, 3.58, 8.18], [0.59, 7.16, 8.18], [-0.01, 0.89, 9.76], [-2.49, 4.48, 9.76], [3.06, 6.28, 9.74], [-4.39, 4.47, 9.74], [-0.01, 3.58, 11.29], [-2.49, 1.79, 11.29], [-1.9, 3.58, 11.29], [0.58, 7.16, 11.29], [-0.01, 0.9, 12.84], [-2.49, 4.48, 12.84], [3.07, 6.27, 12.84], [-4.39, 4.48, 12.84], [-0.01, 3.58, 14.39], [-2.49, 1.79, 14.39], [-1.91, 3.58, 14.39], [0.58, 7.16, 14.39], [-0.01, 0.9, 15.94], [-2.49, 4.48, 15.94], [3.07, 6.27, 15.94], [-4.39, 4.48, 15.94], [-0.01, 3.58, 17.49], [-2.49, 1.79, 17.49], [-1.91, 3.58, 17.49], [0.58, 7.16, 17.49], [-0.01, 0.89, 19.02], [-2.5, 4.48, 19.03], [3.06, 6.26, 19.05], [-4.4, 4.47, 19.06], [-0.02, 3.58, 20.55], [-2.5, 1.8, 20.58], [-1.92, 3.58, 20.57], [0.57, 7.16, 20.63], [-0.01, 0.89, 22.13], [-2.51, 4.44, 22.14], [3.04, 6.27, 22.16], [-4.41, 4.46, 22.23], [-0.13, 3.39, 23.45], [-2.6, 1.87, 23.6], [-1.91, 3.51, 23.6], [0.53, 7.12, 23.81], [4.04, 5.87, 38.14], [1.44, 5.01, 37.44], [-1.2, 4.08, 37.29], [-2.34, 1.87, 35.98], [3.27, 4.45, 35.47], [0.58, 3.42, 35.09], [-0.56, 1.21, 33.83], [1.8, 5.7, 33.31], [-0.85, 4.73, 33.02], [2.36, 6.7, 30.77], [-0.29, 5.74, 30.48], [0.41, 3.09, 29.99], [-0.7, 0.86, 28.75], [-5.05, 8.8, 28.23], [-1.1, 4.27, 27.86], [-2.14, 1.94, 26.54], [3.55, 4.48, 25.9], [0.81, 3.85, 25.89], [0.72, 7.66, 38.14], [-1.88, 6.8, 37.44], [-4.51, 5.87, 37.29], [-5.65, 3.66, 35.98], [-0.04, 6.24, 35.47], [-2.73, 5.21, 35.09], [-3.87, 3.0, 33.83], [-1.51, 7.49, 33.31], [-4.16, 6.52, 33.02], [-0.95, 8.49, 30.77], [-3.6, 7.53, 30.48], [-2.89, 4.85, 29.99], [-4.04, 2.62, 28.67], [1.65, 5.23, 28.28], [-4.35, 5.96, 27.85], [-5.6, 3.78, 26.58], [0.18, 6.54, 26.13], [-2.47, 5.57, 25.74], [-2.59, 9.45, 38.14], [-5.19, 8.59, 37.44], [2.12, 2.29, 37.29], [-8.97, 5.46, 35.98], [-3.36, 8.03, 35.47], [-6.05, 7.0, 35.09], [-7.19, 4.79, 33.83], [-4.83, 9.28, 33.31], [2.47, 2.94, 33.02], [-4.27, 10.28, 30.77], [3.03, 3.95, 30.48], [-6.2, 6.66, 29.95], [-7.38, 4.45, 28.75], [-1.81, 7.05, 28.25], [2.16, 2.44, 27.89], [-8.9, 5.57, 26.56], [-3.42, 8.35, 25.74], [-5.94, 7.11, 25.91]], "relaxed_positions_A": [[-0.1, 6.11, 6.84], [-7.56, 4.64, 6.83], [-1.86, 6.27, 6.66], [-4.35, 9.85, 6.67], [-4.97, 3.57, 8.15], [-2.48, 7.18, 8.15], [-1.89, 8.95, 8.18], [-4.38, 7.16, 8.18], [-0.01, 6.26, 9.76], [-7.47, 4.48, 9.76], [-1.91, 6.28, 9.74], [-4.39, 9.84, 9.74], [-4.98, 3.58, 11.29], [-2.49, 7.17, 11.29], [-1.9, 8.95, 11.29], [-4.39, 7.16, 11.29], [-0.01, 6.27, 12.84], [-7.47, 4.48, 12.84], [-1.91, 6.27, 12.84], [-4.39, 9.85, 12.84], [-4.98, 3.58, 14.39], [-2.49, 7.16, 14.39], [-1.91, 8.95, 14.39], [-4.39, 7.16, 14.39], [-0.01, 6.27, 15.94], [-7.47, 4.48, 15.94], [-1.91, 6.27, 15.94], [-4.39, 9.85, 15.94], [-4.98, 3.58, 17.49], [-2.49, 7.16, 17.49], [-1.91, 8.95, 17.49], [-4.39, 7.16, 17.49], [-0.0, 6.27, 19.06], [-7.46, 4.48, 19.05], [-1.9, 6.27, 19.04], [-4.39, 9.84, 19.04], [-4.98, 3.58, 20.61], [-2.48, 7.16, 20.59], [-1.9, 8.96, 20.6], [-4.38, 7.15, 20.61], [0.0, 6.24, 22.22], [-7.45, 4.5, 22.18], [-1.88, 6.23, 22.13], [-4.37, 9.88, 22.1], [-5.08, 3.45, 23.62], [-2.49, 7.22, 23.55], [-1.91, 8.93, 23.69], [-4.29, 7.27, 23.65], [-5.07, 6.11, 6.84], [2.38, 4.64, 6.83], [-6.84, 6.27, 6.66], [0.62, 4.48, 6.67], [-4.97, 8.94, 8.15], [-7.46, 7.18, 8.15], [3.08, 3.58, 8.18], [0.59, 1.79, 8.18], [-4.98, 6.26, 9.76], [2.48, 4.48, 9.76], [-6.88, 6.28, 9.74], [0.58, 4.47, 9.74], [-4.98, 8.95, 11.29], [-7.47, 7.17, 11.29], [3.07, 3.58, 11.29], [0.58, 1.79, 11.29], [-4.98, 6.27, 12.84], [2.48, 4.48, 12.84], [-6.88, 6.27, 12.84], [0.58, 4.48, 12.84], [-4.98, 8.95, 14.39], [-7.47, 7.16, 14.39], [3.07, 3.58, 14.39], [0.58, 1.79, 14.39], [-4.98, 6.27, 15.94], [2.48, 4.48, 15.94], [-6.88, 6.27, 15.94], [0.58, 4.48, 15.94], [-4.98, 8.95, 17.49], [-7.47, 7.16, 17.49], [3.07, 3.58, 17.49], [0.58, 1.79, 17.49], [-4.98, 6.27, 19.05], [2.48, 4.47, 19.05], [-6.87, 6.27, 19.04], [0.58, 4.48, 19.04], [-4.97, 8.94, 20.58], [-7.47, 7.16, 20.58], [3.07, 3.58, 20.61], [0.57, 1.79, 20.57], [-4.95, 6.28, 22.21], [2.48, 4.5, 22.18], [-6.83, 6.28, 22.14], [0.59, 4.47, 22.15], [-4.98, 8.96, 23.57], [-7.51, 7.28, 23.54], [3.13, 3.65, 23.71], [0.65, 1.77, 23.59], [-0.1, 0.73, 6.84], [-2.59, 4.64, 6.83], [3.11, 6.27, 6.66], [-4.35, 4.48, 6.67], [0.0, 3.57, 8.15], [-2.48, 1.8, 8.15], [-1.89, 3.58, 8.18], [0.59, 7.16, 8.18], [-0.01, 0.89, 9.76], [-2.49, 4.48, 9.76], [3.06, 6.28, 9.74], [-4.39, 4.47, 9.74], [-0.01, 3.58, 11.29], [-2.49, 1.79, 11.29], [-1.9, 3.58, 11.29], [0.58, 7.16, 11.29], [-0.01, 0.9, 12.84], [-2.49, 4.48, 12.84], [3.07, 6.27, 12.84], [-4.39, 4.48, 12.84], [-0.01, 3.58, 14.39], [-2.49, 1.79, 14.39], [-1.91, 3.58, 14.39], [0.58, 7.16, 14.39], [-0.01, 0.9, 15.94], [-2.49, 4.48, 15.94], [3.07, 6.27, 15.94], [-4.39, 4.48, 15.94], [-0.01, 3.58, 17.49], [-2.49, 1.79, 17.49], [-1.91, 3.58, 17.49], [0.58, 7.16, 17.49], [-0.01, 0.89, 19.04], [-2.49, 4.48, 19.04], [3.06, 6.27, 19.05], [-4.39, 4.47, 19.06], [-0.01, 3.58, 20.58], [-2.5, 1.8, 20.6], [-1.91, 3.59, 20.58], [0.58, 7.16, 20.64], [-0.01, 0.89, 22.15], [-2.49, 4.45, 22.18], [3.05, 6.27, 22.17], [-4.39, 4.47, 22.21], [-0.09, 3.4, 23.52], [-2.58, 1.87, 23.64], [-1.88, 3.51, 23.61], [0.56, 7.11, 23.83], [3.9, 5.75, 38.32], [1.3, 4.89, 37.63], [-1.33, 3.96, 37.48], [-2.47, 1.76, 36.17], [3.14, 4.33, 35.66], [0.45, 3.3, 35.28], [-0.69, 1.09, 34.02], [1.67, 5.58, 33.5], [-0.98, 4.61, 33.21], [2.23, 6.58, 30.96], [-0.42, 5.62, 30.67], [0.34, 3.0, 30.0], [-0.73, 0.68, 28.89], [-5.16, 8.71, 28.44], [-1.03, 4.46, 27.96], [-2.22, 1.85, 26.74], [3.56, 4.25, 25.96], [0.81, 3.78, 26.0], [0.59, 7.54, 38.32], [-2.01, 6.68, 37.63], [-4.65, 5.76, 37.48], [-5.79, 3.55, 36.17], [-0.18, 6.12, 35.66], [-2.86, 5.09, 35.28], [-4.0, 2.88, 34.02], [-1.65, 7.37, 33.5], [-4.29, 6.4, 33.21], [-1.08, 8.38, 30.96], [-3.73, 7.41, 30.67], [-3.05, 4.74, 29.96], [-4.32, 2.3, 28.78], [1.7, 5.06, 28.4], [-4.72, 6.01, 27.93], [-5.79, 3.67, 26.78], [0.05, 6.45, 26.36], [-2.64, 5.52, 25.87], [-2.73, 9.33, 38.32], [-5.33, 8.47, 37.63], [1.98, 2.17, 37.48], [-9.1, 5.34, 36.17], [-3.49, 7.91, 35.66], [-6.18, 6.88, 35.28], [-7.32, 4.67, 34.02], [-4.96, 9.16, 33.5], [2.34, 2.82, 33.21], [-4.4, 10.17, 30.96], [2.9, 3.83, 30.67], [-6.35, 6.53, 30.17], [-7.56, 4.4, 28.88], [-2.09, 7.03, 28.39], [2.25, 2.24, 27.95], [-9.01, 5.49, 26.68], [-3.74, 8.2, 25.99], [-6.16, 6.87, 25.8]], "largest_force_eV_per_A": 0.072}, "run_times": ["structure search with the learned potential PET-MAD and D3 (198 atoms): 393 s on 16 vCPUs (Intel Xeon).", "r²SCAN+rVV10 potentials and edges of a bulk crystal in our DFT code (4 atoms): 4 s on 16 vCPUs (AMD EPYC).", "HSE06 band edges of a bulk crystal in our DFT code (4 atoms): 8 s on 16 vCPUs (Intel Xeon).", "r²SCAN+rVV10 relaxation of a slab in our DFT code, 3 runs (54 to 198 atoms): 76 to 1,095 s each on 16 vCPUs (Intel Xeon).", "r²SCAN+rVV10 single point of a slab in our DFT code (198 atoms): 704 s on 60 vCPUs (Intel Xeon).", "r²SCAN+rVV10 single point of a slab in our DFT code, 2 runs (54 to 144 atoms): 149 to 175 s each on 16 vCPUs (Intel Xeon)."]}